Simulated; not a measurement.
{"material": "amorphous Al₄₆Si₄₅Ta₉ oxide", "family": "silicate, aluminate and oxynitride glasses", "design": {"Al": 46, "Mg": 0, "Sr": 0, "La": 0, "Y": 0, "Sc": 0, "Ta": 9, "Ti": 0, "nitrogen": 0}, "nominal_atomic_percent": {"Al": 16.34, "Si": 15.99, "Ta": 3.2, "O": 64.48}, "method": "One small cell of this glass, which a learned potential quenched from the melt. r²SCAN in the DFT code relaxed the atoms without spin, in a cell whose volume the potential had set, and HSE06 was run on the result. A gap lies between a cell's highest filled and lowest empty levels at Γ, so tail and defect states count. The formation energy is from the elements' crystals and O₂ and N₂ molecules, with no correction. The quench is many orders of magnitude faster than any real melt's, and the glass has no hydrogen or pores, so a deposited film may be denser or lighter. This composition may crystallise or unmix when it is really melted.", "check_against_measurements": "None of these values has been checked against measurements.", "atoms_in_the_cell": {"Al": 14, "O": 52, "Si": 13, "Ta": 2}, "shows_crystalline_order": false, "formation_energy_ev_per_atom": -2.989, "r2scan_gap_ev": 4.014, "hse06_gap_ev": 5.227, "relaxation": {"converged": true, "steps": 15, "energy_change_ev": -0.224, "largest_force_left_ev_per_angstrom": 0.037}, "structure_from_the_learned_potential": {"cubic_cell_side_angstrom": 10.391, "positions_angstrom": {"Al": [[1.272, 9.442, 5.825], [8.832, 9.546, 0.303], [3.429, 3.837, 4.1], [0.504, 4.316, 10.327], [5.793, 9.844, 9.845], [7.249, 7.041, 10.281], [1.713, 1.399, 0.488], [9.154, 2.342, 0.131], [1.699, 9.576, 3.081], [3.846, 8.606, 4.184], [8.479, 8.626, 3.154], [5.464, 1.488, 7.186], [2.845, 6.401, 1.977], [6.429, 9.761, 4.559]], "O": [[2.43, 9.375, 7.458], [4.135, 4.74, 8.389], [7.324, 8.86, 10.061], [4.592, 2.457, 3.553], [1.699, 7.95, 1.951], [6.448, 0.523, 8.349], [8.214, 2.694, 1.508], [7.949, 7.33, 6.543], [5.939, 6.809, 0.992], [6.663, 8.407, 3.088], [8.454, 4.776, 7.035], [0.03, 3.133, 6.539], [1.218, 0.781, 6.574], [5.089, 8.983, 5.236], [5.056, 9.292, 1.175], [2.501, 8.834, 10.0], [6.213, 0.648, 3.214], [9.473, 3.616, 9.226], [7.193, 6.238, 8.813], [8.828, 9.807, 1.978], [1.842, 1.03, 9.197], [8.819, 4.825, 2.932], [10.329, 8.441, 6.151], [8.593, 9.789, 7.446], [1.269, 10.294, 1.402], [0.465, 2.615, 0.597], [0.765, 0.162, 4.278], [8.152, 9.316, 4.865], [2.187, 8.562, 4.605], [6.155, 1.092, 5.552], [8.59, 6.496, 0.794], [3.967, 4.235, 5.692], [7.121, 3.12, 3.932], [10.267, 8.675, 10.228], [3.779, 1.233, 7.337], [4.727, 8.963, 8.778], [8.76, 0.769, 9.745], [3.472, 10.065, 3.083], [5.956, 5.647, 6.594], [2.993, 5.088, 3.042], [2.899, 6.945, 8.244], [3.25, 6.041, 0.319], [8.366, 2.068, 7.506], [5.8, 3.145, 7.27], [3.155, 1.816, 1.325], [4.189, 7.463, 2.844], [0.421, 5.403, 1.312], [5.573, 1.036, 0.328], [9.574, 2.441, 3.837], [1.625, 4.751, 9.14], [9.538, 7.265, 3.097], [2.008, 2.816, 4.365]], "Si": [[8.059, 0.677, 8.219], [5.516, 7.949, 1.991], [1.262, 8.81, 0.597], [8.448, 3.274, 2.982], [9.472, 6.031, 2.04], [3.004, 5.587, 9.181], [9.203, 3.472, 7.566], [3.238, 8.454, 8.616], [2.374, 0.662, 7.755], [8.776, 8.664, 6.291], [6.021, 2.003, 4.185], [4.906, 4.438, 6.972], [7.375, 5.994, 7.264]], "Ta": [[4.609, 0.834, 1.908], [0.567, 2.019, 5.032]]}}, "structure_relaxed_by_dft": {"cubic_cell_side_angstrom": 10.391, "positions_angstrom": {"Al": [[1.282, 9.449, 5.828], [8.827, 9.477, 0.342], [3.489, 3.874, 4.108], [0.447, 4.327, 10.256], [5.769, 9.898, 9.858], [7.222, 7.103, 10.296], [1.716, 1.405, 0.48], [9.168, 2.296, 0.124], [1.685, 9.586, 3.073], [3.838, 8.606, 4.167], [8.475, 8.479, 3.071], [5.465, 1.52, 7.195], [2.848, 6.396, 1.974], [6.431, 9.658, 4.488]], "O": [[2.451, 9.375, 7.465], [4.076, 4.686, 8.41], [7.292, 8.912, 10.046], [4.688, 2.505, 3.498], [1.684, 7.952, 1.944], [6.442, 0.569, 8.377], [8.241, 2.644, 1.509], [8.004, 7.267, 6.556], [5.789, 6.871, 0.84], [6.641, 8.348, 3.031], [8.432, 4.698, 6.991], [0.058, 3.132, 6.519], [1.253, 0.781, 6.557], [5.088, 8.943, 5.225], [5.036, 9.355, 1.189], [2.517, 8.799, 10.013], [6.227, 0.602, 3.218], [9.439, 3.563, 9.197], [7.528, 6.18, 8.923], [8.861, 9.768, 2.015], [1.844, 1.035, 9.189], [8.604, 4.876, 2.851], [10.342, 8.461, 6.176], [8.517, 9.744, 7.407], [1.257, 10.293, 1.382], [0.471, 2.633, 0.577], [0.743, 0.182, 4.268], [8.145, 9.22, 4.822], [2.177, 8.569, 4.596], [6.111, 1.082, 5.566], [8.419, 6.984, 1.147], [4.102, 4.304, 5.663], [7.241, 3.0, 3.987], [10.275, 8.665, 10.204], [3.779, 1.268, 7.347], [4.729, 8.984, 8.792], [8.777, 0.725, 9.734], [3.455, 10.068, 3.073], [5.961, 5.72, 6.829], [2.924, 5.056, 3.025], [2.946, 6.938, 8.221], [3.129, 6.007, 0.308], [8.407, 1.995, 7.455], [5.836, 3.17, 7.31], [3.137, 1.825, 1.348], [4.172, 7.452, 2.82], [0.143, 5.427, 1.172], [5.536, 1.083, 0.346], [9.76, 2.626, 3.742], [1.55, 4.778, 9.059], [9.648, 7.202, 3.269], [2.137, 2.761, 4.465]], "Si": [[8.056, 0.633, 8.215], [5.47, 7.953, 1.937], [1.26, 8.808, 0.587], [8.479, 3.288, 2.964], [9.382, 6.098, 2.104], [2.949, 5.578, 9.152], [9.206, 3.417, 7.531], [3.248, 8.449, 8.618], [2.387, 0.66, 7.75], [8.783, 8.62, 6.257], [6.073, 1.947, 4.186], [4.933, 4.468, 7.033], [7.46, 5.965, 7.35]], "Ta": [[4.606, 0.874, 1.93], [0.619, 2.035, 5.016]]}}, "run_times": ["a learned potential's quench at 7 K/ps in LAMMPS, 4 melts to a run, 4 runs (399 to 400 atoms): 2,695 to 3,007 s each on 4 vCPUs (AMD EPYC, Intel Xeon).", "a learned potential's quench of 6 small cells in LAMMPS (82 atoms): 161 s on 4 vCPUs (AMD EPYC).", "r²SCAN relaxation, 6 runs (81 to 82 atoms): 21 to 63 s each on 16 vCPUs (AMD EPYC, Intel Xeon).", "r²SCAN single point, 6 runs (81 to 82 atoms): 7 to 10 s each on 16 vCPUs (AMD EPYC, Intel Xeon).", "HSE06 single point, 6 runs (81 to 82 atoms): 14 to 31 s each on 16 vCPUs (AMD EPYC, Intel Xeon)."]}